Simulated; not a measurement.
{"formula": "YAgF4", "space_group": "Pnma", "property": "orbital make-up of the electronic states", "method": {"name": "r²SCAN, with Löwdin's projections of the states", "program": "our DFT code", "known_error": "In our tests on 61 crystals, our DFT code and VASP agreed within 0.05 eV on a centre and 1 point on a share nine times in ten, but another choice of orbitals often changes a share by 10 to 60% of itself, and typically moves a centre by 0.1 eV, or by 0.3 for an early metal's d and 0.7 for a metal's p."}, "notes": ["Our DFT code projects the states on free atoms' orbitals, made orthogonal by Löwdin's method, and our own script averages over energy, so counts and shares are approximate.", "A shell's centre is the mean energy of the middle 80% of its filled states, over all its element's atoms, and its marks are the means around their 10% and 90% points. Its count includes its share of the bonds, so a formally empty shell has one too.", "What a shell has below the lowest energy that is counted, as in the 2s bands of N, O and F, is left out, so its count can be short.", "Energies are from the valence-band top, and states are counted down to −12 eV. A shell may have gaps between its marks, so its centre is a mean and needn't be a level. Weight in a distant band can pull a mark far out, and the centre too.", "The shares of the highest filled and the lowest empty state are means over any states that are degenerate with them. Those within 0.3 eV can differ, since a flatter band nearby can outweigh that state.", "The d shell of Y is wide enough to take in part of the neighbours' states, so its weight in the filled states can be too high.", "The remaining notes are on the crystal's structure and ground state.", "r²SCAN puts Cu's and Ag's filled d levels too high, so such a compound's gap is typically 1 to 2 eV too narrow, and can close."], "caution": "Some of these results are doubtful; see the notes after them.", "values": {"filled_shells": {"Ag 4d": {"electrons_per_atom": 10.0, "centre_eV": -0.65, "lower_mark_eV": -2.4, "upper_mark_eV": -0.2}, "Y 4d": {"electrons_per_atom": 0.9, "centre_eV": -4.89, "lower_mark_eV": -5.8, "upper_mark_eV": -3.2}, "F 2p": {"electrons_per_atom": 5.6, "centre_eV": -4.0, "lower_mark_eV": -5.4, "upper_mark_eV": -2.7}}, "shares_within_0.3_eV_of_the_valence_band_top_percent": {"Ag 4d": 83, "F 2p": 16, "the rest": 1}, "shares_within_0.3_eV_of_the_conduction_band_bottom_percent": {"F 2p": 9, "Y 4d": 1, "Ag 4d": 1, "the rest": 90}, "shares_of_the_highest_filled_state_percent": {"Ag 4d": 76, "F 2p": 23}, "shares_of_the_lowest_empty_state_percent": {"F 2p": 7, "Ag 4d": 1, "Y 4d": 1, "the rest": 92}}, "structure": {"cell": {"a": 5.818, "b": 3.562, "c": 15.075}, "sites": [["Ag", "4c", 0.2208, 0.25, 0.2066], ["Y", "4c", 0.2521, 0.25, 0.9381], ["F", "4c", 0.0115, 0.25, 0.0611], ["F", "4c", 0.0864, 0.25, 0.8055], ["F", "4c", 0.095, 0.25, 0.3641], ["F", "4c", 0.1391, 0.25, 0.5335]], "relaxed_in": "r²SCAN", "starting_structure": "a guess, made by putting other elements into another crystal's structure, and relaxing or resizing it with learned potentials"}, "ground_state": {"method": "r²SCAN", "program": "our DFT code", "energy_above_hull_meV_per_atom": 0, "magnetic_order": "none"}, "notes_on_the_results": {"notes": ["The rest of the states lies in shells that aren't named, such as most elements' outer s, or in no orbital, as between the atoms. At the conduction-band bottom it is so large that the named shells are a poor description. Most metals' empty p shells aren't projected on, so their neighbours' counts and shares take in part of that weight.", "The remaining notes are on the crystal's structure and ground state.", "An estimate puts this formula's other structure higher. It rests on a stored DFT result in our DFT code's r²SCAN."]}, "run_times": {"this_property": ["Our DFT code, r²SCAN single point with density of states (24 atoms, 105 k-points, 640-point k-mesh for the density of states): 30 s on 16 vCPUs (AMD EPYC)."]}}